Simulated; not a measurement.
{"series": "Adsorption of the hydrogen halides on fluorinated rutile GeO₂(110), with 5.6 terminal F and 5.6 bridging F per nm²", "what_changes": "the halogen", "about": "These values are gathered from the members' own records, and the series may have further members that aren't given here. A pair of members is compared in the methods that have both. The methods disagree on it if two put it in opposite orders, each by more than any stated margin, and it's otherwise too close to tell if one is within that margin. Signs are counted likewise. A percentage is null where the mean size is within the margin. Agreement between methods doesn't show that they're right.", "quantities": [{"quantity": "adsorption energy, in eV", "methods_and_checks": ["Plane-wave PAW DFT, with one adsorbate in a periodic slab's cell. A learned potential proposed the poses, r²SCAN+rVV10 relaxed the best, and the other functionals took its lowest structure, which they relaxed again on metals and left as it was elsewhere, so another form may be lower in them. Each value is for the lowest structure found in which the adsorbate stays whole, counted from the clean slab and the free adsorbate, and is negative for binding. A member that reacted in every start, or in effect in its lowest structure, is missing. Reactions weren't searched for and no barrier was calculated, so a member with no remark on a lower product may be only metastable too. Members can also differ in their cell, as each one's coverage shows, and unlike surfaces in their slab's thickness and in how fully they're ended."], "members": [{"member": "HF", "note": "0.9 per nm²; hydrogen-bonded; its class is unchecked against measurements", "r²SCAN+rVV10": -0.35, "rev-vdW-DF2": -0.26, "RPBE-D3": -0.22, "HSE06-D3": -0.27, "ωB97M-V": -0.31}, {"member": "HCl", "note": "0.9 per nm²; no bond to the surface; its class is unchecked against measurements", "r²SCAN+rVV10": -0.27, "rev-vdW-DF2": -0.23, "RPBE-D3": -0.23, "HSE06-D3": -0.27, "ωB97M-V": -0.26}, {"member": "HBr", "note": "0.9 per nm²; no bond to the surface; its class is unchecked against measurements", "r²SCAN+rVV10": -0.27, "rev-vdW-DF2": -0.24, "RPBE-D3": -0.24, "HSE06-D3": -0.29, "ωB97M-V": -0.26}], "agreement": {"margin": 0.05, "all methods": {"on_each_member's_sign": {"agree": 3, "disagree": 0}, "on_each_pair's_order": {"agree": 0, "disagree": 0, "too_close_to_tell": 3}}, "rev-vdW-DF2 against r²SCAN+rVV10": {"on_each_member's_sign": {"agree": 3, "disagree": 0}, "on_each_pair's_order": {"agree": 0, "disagree": 0, "too_close_to_tell": 3}, "mean_difference": 0.0533, "mean_absolute_difference_as_percent_of_the_mean_size": 18.0, "mean_absolute_difference_in_changes_between_members_as_percent_of_their_mean_size": 75.0}, "RPBE-D3 against r²SCAN+rVV10": {"on_each_member's_sign": {"agree": 3, "disagree": 0}, "on_each_pair's_order": {"agree": 0, "disagree": 0, "too_close_to_tell": 3}, "mean_difference": 0.0667, "mean_absolute_difference_as_percent_of_the_mean_size": 22.5, "mean_absolute_difference_in_changes_between_members_as_percent_of_their_mean_size": 125.0}, "HSE06-D3 against r²SCAN+rVV10": {"on_each_member's_sign": {"agree": 3, "disagree": 0}, "on_each_pair's_order": {"agree": 0, "disagree": 0, "too_close_to_tell": 3}, "mean_difference": 0.02, "mean_absolute_difference_as_percent_of_the_mean_size": 11.2, "mean_absolute_difference_in_changes_between_members_as_percent_of_their_mean_size": 125.0}, "ωB97M-V against r²SCAN+rVV10": {"on_each_member's_sign": {"agree": 3, "disagree": 0}, "on_each_pair's_order": {"agree": 0, "disagree": 0, "too_close_to_tell": 3}, "mean_difference": 0.02, "mean_absolute_difference_as_percent_of_the_mean_size": 6.7, "mean_absolute_difference_in_changes_between_members_as_percent_of_their_mean_size": 37.5}}}]}